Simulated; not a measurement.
{"formula": "Ca2TiO(PO4)2", "space_group": "Cc", "property": "band gap", "method": {"name": "HSE06, without phonons or spin–orbit coupling, but for the values that name the coupling", "program": "dft"}, "notes": ["Coordinates of k are in the reciprocal axes of the conventional cell."], "structure": {"cell": {"a": 7.155, "b": 15.482, "c": 6.659, "beta": 120.02}, "sites": [["Ca", "4a", 0, 0.0428, 0], ["Ca", "4a", 0.0045, 0.3781, 0.5068], ["Ti", "4a", 0.2376, 0.2467, 0.2414], ["P", "4a", 0.004, 0.1608, 0.5078], ["P", "4a", 0.0038, 0.4265, 0.0073], ["O", "4a", 0.005, 0.2013, 0.0105], ["O", "4a", 0.1168, 0.1038, 0.7236], ["O", "4a", 0.1174, 0.3658, 0.2241], ["O", "4a", 0.1664, 0.2223, 0.4882], ["O", "4a", 0.1753, 0.482, 0.0012], ["O", "4a", 0.3336, 0.0185, 0.5166], ["O", "4a", 0.3441, 0.2762, 0.0259], ["O", "4a", 0.3896, 0.3963, 0.7925], ["O", "4a", 0.3923, 0.1333, 0.2895]], "relaxed_in": "r²SCAN", "starting_structure": "a guess, made by putting other elements into another crystal's structure, and relaxing or resizing it with learned potentials"}, "values": {"band_gap_eV": 4.62, "gap_type": "direct", "valence_top_at": "zone-boundary point k = (0, 1, 0)", "conduction_bottom_at": "zone-boundary point k = (0, 1, 0)", "least_direct_gap_eV": 4.62, "band_gap_with_spin_orbit_eV": 4.62}, "ground_state": {"method": "r²SCAN", "program": "dft", "energy_above_hull_meV_per_atom": 10, "band_gap_eV": 3.35, "magnetic_order": "none"}, "notes_on_the_results": {"notes": ["The conduction bands are as low at Γ, to within 0.01 eV.", "Spin–orbit coupling doesn't change the gap in r²SCAN on this structure, and so is taken not to change HSE06's."], "on_the_method": {"known_error": "In our tests on 35 oxides of early transition metals to which it gave over 4 eV, HSE06's gap was always wider than the measured one, mostly an edge of absorption, by 1.0 eV on average."}}, "run_times": {"this_property": ["HSE06 single point with band energies (28 atoms, 20 k-points, bands at 5 k-points): 45 s on 16 vCPUs (AMD EPYC).", "r²SCAN+SOC single point with band energies (28 atoms, 32 k-points, with a search for the band edges over many further k-points): 90 s on 16 vCPUs (AMD EPYC).", "Together these used 36 vCPU-minutes.", "Of these, the runs added for a study of the band edges with spin–orbit coupling (methods run: r²SCAN+SOC) used 24 vCPU-minutes.", "A calculation may also rest on runs that weren't added for it."]}}